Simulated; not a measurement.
{"material": "amorphous Si₇₇Al₂₃ oxynitride with 14% N", "family": "silicate, aluminate and oxynitride glasses", "design": {"Al": 23, "Mg": 0, "Sr": 0, "La": 0, "Y": 0, "Sc": 0, "Ta": 0, "Ti": 0, "nitrogen": 14}, "nominal_atomic_percent": {"Si": 27.88, "Al": 8.33, "O": 54.86, "N": 8.93}, "method": "One small cell of this glass, which a learned potential quenched from the melt. r²SCAN in the DFT code relaxed the atoms without spin, in a cell whose volume the potential had set, and HSE06 was run on the result. A gap lies between a cell's highest filled and lowest empty levels at Γ, so tail and defect states count. The formation energy is from the elements' crystals and O₂ and N₂ molecules, with no correction. The quench is many orders of magnitude faster than any real melt's, and the glass has no hydrogen or pores, so a deposited film may be denser or lighter. This composition may crystallise, unmix or lose nitrogen when it is really melted.", "check_against_measurements": "None of these values has been checked against measurements.", "atoms_in_the_cell": {"Al": 7, "N": 7, "O": 44, "Si": 22}, "shows_crystalline_order": false, "formation_energy_ev_per_atom": -2.649, "r2scan_gap_ev": 4.433, "hse06_gap_ev": 5.391, "relaxation": {"converged": true, "steps": 5, "energy_change_ev": -0.067, "largest_force_left_ev_per_angstrom": 0.05}, "structure_from_the_learned_potential": {"cubic_cell_side_angstrom": 10.284, "positions_angstrom": {"Al": [[8.714, 5.265, 9.591], [6.772, 9.834, 8.949], [3.664, 4.881, 9.673], [6.132, 3.448, 8.514], [6.197, 6.648, 9.509], [1.175, 0.68, 5.016], [8.916, 0.214, 4.494]], "N": [[4.885, 5.943, 0.213], [3.194, 1.212, 10.232], [7.819, 9.039, 4.893], [8.756, 5.872, 7.854], [1.153, 10.27, 1.672], [9.966, 4.069, 10.016], [4.188, 9.741, 1.388]], "O": [[6.292, 8.226, 8.919], [2.746, 0.134, 5.406], [8.075, 6.868, 3.248], [0.768, 2.749, 1.808], [6.293, 5.264, 8.096], [9.483, 2.07, 8.153], [2.958, 3.945, 5.856], [6.856, 8.668, 1.549], [7.873, 6.496, 0.408], [9.286, 1.472, 0.4], [4.499, 3.26, 9.179], [0.84, 5.112, 6.862], [5.583, 9.824, 3.62], [5.069, 7.345, 2.68], [5.981, 0.769, 9.906], [2.976, 8.892, 7.452], [1.482, 5.011, 4.044], [9.884, 0.657, 5.997], [3.145, 5.397, 8.111], [5.272, 9.794, 6.21], [8.219, 10.129, 8.065], [5.734, 2.926, 4.394], [5.398, 4.675, 2.538], [7.604, 4.005, 5.981], [3.104, 5.905, 2.266], [9.215, 1.118, 2.995], [2.102, 8.828, 9.907], [1.226, 2.346, 4.611], [3.837, 1.086, 7.648], [0.562, 5.468, 1.696], [2.107, 2.98, 8.117], [5.206, 2.096, 1.828], [7.085, 6.531, 5.736], [0.287, 9.648, 4.078], [3.358, 3.189, 3.363], [1.362, 7.626, 2.968], [9.616, 6.994, 5.566], [7.264, 1.141, 5.182], [0.664, 10.115, 8.165], [9.464, 8.422, 1.748], [7.637, 3.494, 9.47], [6.086, 2.422, 7.13], [2.401, 4.188, 0.315], [0.7, 7.525, 7.897]], "Si": [[9.592, 0.549, 7.62], [8.071, 7.572, 1.763], [4.926, 3.196, 3.013], [3.704, 10.116, 6.645], [6.389, 9.928, 5.022], [7.454, 5.416, 6.853], [1.614, 6.03, 2.793], [2.247, 4.401, 7.245], [8.17, 7.381, 4.84], [2.213, 3.592, 4.445], [10.237, 1.339, 1.756], [2.566, 10.031, 0.661], [9.121, 2.683, 9.601], [3.311, 2.102, 8.784], [4.65, 5.976, 1.881], [1.612, 8.789, 8.344], [10.153, 6.407, 7.025], [5.373, 8.883, 2.3], [6.669, 2.668, 5.666], [0.911, 4.088, 0.864], [4.772, 0.969, 0.714], [0.504, 8.946, 2.592]]}}, "structure_relaxed_by_dft": {"cubic_cell_side_angstrom": 10.284, "positions_angstrom": {"Al": [[8.708, 5.257, 9.604], [6.788, 9.827, 8.959], [3.66, 4.885, 9.678], [6.135, 3.431, 8.52], [6.16, 6.66, 9.494], [1.185, 0.678, 5.01], [8.914, 0.21, 4.483]], "N": [[4.886, 5.941, 0.222], [3.198, 1.212, 10.231], [7.818, 9.034, 4.896], [8.757, 5.88, 7.861], [1.162, 10.273, 1.679], [9.994, 4.073, 9.994], [4.208, 9.735, 1.364]], "O": [[6.27, 8.233, 8.908], [2.76, 0.137, 5.385], [8.086, 6.869, 3.26], [0.774, 2.754, 1.795], [6.296, 5.253, 8.095], [9.475, 2.078, 8.14], [2.944, 3.936, 5.868], [6.867, 8.674, 1.568], [7.878, 6.508, 0.415], [9.315, 1.471, 0.383], [4.495, 3.253, 9.16], [0.833, 5.114, 6.862], [5.571, 9.812, 3.626], [5.079, 7.339, 2.684], [5.991, 0.766, 9.914], [2.978, 8.893, 7.448], [1.481, 5.012, 4.042], [9.88, 0.656, 5.991], [3.129, 5.404, 8.119], [5.275, 9.8, 6.212], [8.223, 10.116, 8.059], [5.704, 2.917, 4.406], [5.386, 4.672, 2.552], [7.592, 4.006, 5.985], [3.1, 5.9, 2.252], [9.214, 1.115, 2.979], [2.116, 8.838, 9.9], [1.213, 2.348, 4.612], [3.801, 1.086, 7.639], [0.577, 5.476, 1.683], [2.088, 2.984, 8.129], [5.192, 2.101, 1.827], [7.078, 6.535, 5.745], [0.278, 9.631, 4.083], [3.34, 3.19, 3.366], [1.369, 7.626, 2.964], [9.62, 6.999, 5.577], [7.261, 1.141, 5.167], [0.671, 10.126, 8.161], [9.466, 8.424, 1.759], [7.651, 3.497, 9.465], [6.09, 2.406, 7.133], [2.421, 4.175, 0.331], [0.711, 7.53, 7.903]], "Si": [[9.593, 0.552, 7.616], [8.077, 7.574, 1.777], [4.906, 3.199, 3.019], [3.699, 10.112, 6.633], [6.387, 9.923, 5.022], [7.458, 5.418, 6.858], [1.617, 6.029, 2.791], [2.235, 4.4, 7.252], [8.169, 7.373, 4.851], [2.204, 3.596, 4.454], [10.248, 1.349, 1.756], [2.58, 10.031, 0.658], [9.135, 2.686, 9.598], [3.293, 2.105, 8.777], [4.652, 5.971, 1.893], [1.621, 8.8, 8.342], [10.163, 6.412, 7.033], [5.372, 8.876, 2.302], [6.667, 2.669, 5.665], [0.926, 4.094, 0.863], [4.769, 0.979, 0.709], [0.509, 8.942, 2.593]]}}, "run_times": ["a learned potential's quench at 7 K/ps in LAMMPS, 4 melts to a run, 4 runs (398 to 403 atoms): 3,475 to 3,708 s each on 4 vCPUs (AMD EPYC).", "a learned potential's quench of 6 small cells in LAMMPS (80 atoms): 283 s on 4 vCPUs (AMD EPYC).", "r²SCAN relaxation, 6 runs (80 atoms): 30 to 37 s each on 16 vCPUs (AMD EPYC, Intel Xeon).", "r²SCAN single point, 6 runs (80 atoms): 8 to 15 s each on 16 vCPUs (AMD EPYC, Intel Xeon).", "HSE06 single point, 6 runs (80 atoms): 18 to 23 s each on 16 vCPUs (AMD EPYC, Intel Xeon)."]}